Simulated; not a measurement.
{"property": "energy of slip along a plane", "host": "BN", "host_structure": "wurtzite", "slip": "slip by 1/3[2 -1 -1 0] on (0 0 0 1), in the shuffle set", "series": ["The slip by 1/3[2 -1 -1 0] on (0 0 0 1), in the shuffle set in wurtzite crystals", "Slip in wurtzite BN"], "definition": "It's the generalised stacking-fault energy: the excess over the perfect crystal, for each unit of area, as the crystal above a plane slips on that below. Its highest value is the unstable fault energy, and isn't a dislocation's Peierls barrier. On the straight path the atoms and the cell relax only along the normal. Its second half mirrors its first. On the free path they also relax sideways, at right angles to the vector. No atom relaxes along the vector, and the plane keeps its smallest cell, so a lower route may exist. Where the plane has unlike gaps between its layers of atoms, the curve is for one of them, which the structure shows.", "method": "r²SCAN, with plane waves and PAW, in a leaning periodic cell of 20 atoms with no vacuum, and one slip plane in its 21 Å. The learned potential PET-MAD mapped 99 shifts, up to 0.9 Å to either side of the straight path. Its lowest route gave the free path's starts. The plane waves faded out smoothly about a cutoff of 510 eV, with Gaussian smearing of 0.05 eV, and energies are taken to zero width. It was relaxed on 11×11×1 (generalised) k-points, and its energy is on 18×18×1 (generalised). The DFT code's search for lower electronic states ran on each final structure, and included magnetic ones. HSE06, PBEsol and LDA repeated the highest points as single points on r²SCAN's structures, at 480, 480 and 480 eV. The structures were scaled by 0.999 for PBEsol and 0.992 for LDA, which brings the pure host to that functional's own volume. HSE06 took the coarser mesh, and its energies add r²SCAN's change from that to the finer one. There is no spin–orbit coupling, and no vibration or temperature. Neighbours are listed out to 1.90 Å, or to 1.22 times the nearest one's distance if that is more.", "known_errors": "The energy of slip hasn't been checked against measurements. Cells half as long again moved six curves' tops by 0.3% on average. A search on a wider grid, with about four times the points, found no lower unbroken path for any of 20 curves drawn at random.", "geometry_r2SCAN": {"vector_in_the_printed_cells_ang": [-1.272, 2.203, 0.0], "its_length_ang": 2.544, "gap_between_the_atomic_planes_ang": 1.576}, "straight_path": {"highest_energy_mJ_per_m2": {"r2SCAN": 7544, "HSE06": 7798, "PBEsol": 7194, "LDA": 7457}, "agreement": "The methods agree on the sign. They span 604, or 8% of their mean size.", "its_share_of_the_vector": 0.5, "steepest_slope_r2SCAN_GPa": 95.45, "curve_r2SCAN": {"share_of_the_vector": [0.1, 0.2, 0.3, 0.4, 0.5], "energy_mJ_per_m2": [569, 2211, 4548, 6664, 7544], "restoring_stress_GPa": [44.42, 82.51, 94.83, 64.84, 0.0], "expansion_along_the_normal_ang": [0.01, 0.03, 0.11, 0.22, 0.28], "gap_on_the_mesh_eV": [5.99, 5.59, 4.08, 2.48, 1.87], "shortest_distance_across_the_plane_ang": ["B–N 1.60", "B–N 1.67", "B–N 1.83", "B–N 2.05", "B–N 2.23"]}, "at_the_highest_point_r2SCAN": {"on_the_coarser_mesh_mJ_per_m2": 7544, "nearest_inequivalent_atoms": [{"element": "B", "height_ang": -3.03, "neighbours_ang": "3 N at 1.556, 1 N at 1.607", "bader_charge_e": 2.25}, {"element": "N", "height_ang": -1.42, "neighbours_ang": "3 B at 1.553, 1 B at 1.607", "bader_charge_e": -2.32}, {"element": "B", "height_ang": -0.92, "neighbours_ang": "3 N at 1.553", "bader_charge_e": 2.16}, {"element": "N", "height_ang": 0.92, "neighbours_ang": "3 B at 1.549", "bader_charge_e": -2.12}, {"element": "B", "height_ang": 1.41, "neighbours_ang": "3 N at 1.549, 1 N at 1.612", "bader_charge_e": 2.26}, {"element": "N", "height_ang": 3.02, "neighbours_ang": "3 B at 1.555, 1 B at 1.612", "bader_charge_e": -2.25}], "cell_ang": [[2.544, 0.0, 0.0], [1.272, 2.203, 0.0], [-0.636, 1.102, 21.321]], "atoms_ang": ["N 2.544 1.469 0.632", "B 1.272 0.734 1.146", "N 1.272 0.734 2.741", "B 2.544 1.469 3.255", "N 2.544 1.469 4.849", "B 1.272 0.734 5.362", "N 1.272 0.734 6.969", "B 2.544 1.469 7.473", "N 1.908 2.570 9.309", "B 0.636 1.836 9.801", "N 0.636 1.836 11.413", "B 1.908 2.570 11.924", "N 1.908 2.570 13.520", "B 0.636 1.836 14.034", "N 0.636 1.836 15.628", "B 1.908 2.570 16.143", "N 1.908 2.570 17.737", "B 0.636 1.836 18.251", "N 0.636 1.836 19.845", "B 1.908 2.570 20.359"]}}, "free_path": {"highest_energy_mJ_per_m2": {"r2SCAN": 7141, "HSE06": 7351, "PBEsol": 6776, "LDA": 7027}, "agreement": "The methods agree on the sign. They span 575, or 8% of their mean size.", "its_share_of_the_vector": 0.5, "curve_r2SCAN": {"share_of_the_vector": [0.1, 0.2, 0.3, 0.4, 0.5, 0.6, 0.7, 0.8, 0.9], "energy_mJ_per_m2": [567, 2183, 4433, 6395, 7141, 6395, 4433, 2183, 567], "restoring_stress_GPa": [44.13, 80.45, 90.02, 57.53, 0.0, -57.53, -90.03, -80.45, -44.13], "expansion_along_the_normal_ang": [0.01, 0.03, 0.09, 0.18, 0.21, 0.18, 0.09, 0.03, 0.01], "move_to_the_side_ang": [0.01, 0.06, 0.14, 0.25, 0.35, 0.25, 0.14, 0.06, 0.01], "gap_on_the_mesh_eV": [5.99, 5.5, 3.96, 2.54, 2.35, 2.54, 3.96, 5.5, 5.99], "shortest_distance_across_the_plane_ang": ["B–N 1.60", "B–N 1.67", "B–N 1.82", "B–N 2.02", "B–N 2.20", "B–N 2.02", "B–N 1.82", "B–N 1.67", "B–N 1.60"]}, "at_the_highest_point_r2SCAN": {"on_the_coarser_mesh_mJ_per_m2": 7141, "nearest_inequivalent_atoms": [{"element": "B", "height_ang": -2.99, "neighbours_ang": "3 N at 1.556, 1 N at 1.603", "bader_charge_e": 2.26}, {"element": "N", "height_ang": -1.38, "neighbours_ang": "1 B at 1.521, 2 B at 1.566, 1 B at 1.603", "bader_charge_e": -2.32}, {"element": "B", "height_ang": -0.89, "neighbours_ang": "1 N at 1.521, 2 N at 1.566", "bader_charge_e": 2.18}, {"element": "N", "height_ang": 0.89, "neighbours_ang": "1 B at 1.535, 2 B at 1.561", "bader_charge_e": -2.13}, {"element": "B", "height_ang": 1.39, "neighbours_ang": "1 N at 1.535, 2 N at 1.561, 1 N at 1.608", "bader_charge_e": 2.26}, {"element": "N", "height_ang": 3.0, "neighbours_ang": "3 B at 1.556, 1 B at 1.608", "bader_charge_e": -2.25}], "cell_ang": [[2.544, 0.0, 0.0], [1.272, 2.203, 0.0], [-0.937, 0.928, 21.251]], "atoms_ang": ["N 2.544 1.469 0.672", "B 1.272 0.735 1.188", "N 1.272 0.735 2.780", "B 2.544 1.469 3.295", "N 2.544 1.469 4.888", "B 1.271 0.734 5.403", "N 1.243 0.717 7.006", "B 2.487 1.436 7.504", "N 1.599 2.392 9.276", "B 0.343 1.667 9.778", "N 0.335 1.662 11.386", "B 1.607 2.397 11.898", "N 1.608 2.397 13.492", "B 0.336 1.663 14.008", "N 0.336 1.662 15.600", "B 1.608 2.397 16.115", "N 1.607 2.397 17.708", "B 0.335 1.662 18.223", "N 0.335 1.662 19.815", "B 1.607 2.397 20.331"]}}, "perfect_crystal_r2SCAN": {"space_group": "P6_3mc (186)", "unstrained_cell_to_which_the_indices_refer": {"a_ang": 2.544, "b_ang": 2.544, "c_ang": 4.208, "alpha": 90.0, "beta": 90.0, "gamma": 120.0}, "bulk_modulus_at_fixed_shape_and_sites_GPa": 391, "unstrained_gap_eV": 5.74, "atoms": [{"element": "N", "neighbours_ang": "3 B at 1.561, 1 B at 1.576", "bader_charge_e": -2.26}, {"element": "B", "neighbours_ang": "3 N at 1.561, 1 N at 1.576", "bader_charge_e": 2.26}]}, "run_times": ["r²SCAN relaxation of the perfect crystal, in the DFT code (4 atoms): 9 s on 8 vCPUs (AMD EPYC).", "a search of paths of slip on the learned potential PET-MAD (12 atoms): 24 s on 16 vCPUs (AMD EPYC).", "r²SCAN single points of the perfect crystal, in the DFT code (20 atoms): 20 s on 8 vCPUs (Intel Xeon).", "r²SCAN relaxations and single points along a slip, in the DFT code, 3 runs (20 atoms): 48 to 733 s each on 16 vCPUs (AMD EPYC, Intel Xeon).", "HSE06 single points on r²SCAN's structures, in the DFT code (20 atoms): 190 s on 16 vCPUs (Intel Xeon).", "PBEsol search for the perfect crystal's volume, in the DFT code (4 atoms): 8 s on 8 vCPUs (Intel Xeon).", "PBEsol single points on r²SCAN's structures, in the DFT code (20 atoms): 64 s on 16 vCPUs (AMD EPYC).", "LDA search for the perfect crystal's volume, in the DFT code (4 atoms): 10 s on 8 vCPUs (Intel Xeon).", "LDA single points on r²SCAN's structures, in the DFT code (20 atoms): 49 s on 16 vCPUs (Intel Xeon)."]}